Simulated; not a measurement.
{"subject": "Diffusion of Ag along the coincidence interface of Rh(111) with Ti-terminated TiN(111)", "series": ["Solutes and the host's own atoms diffusing along the coincidence interface of Rh(111) with Ti-terminated TiN(111), in which the moving element changes", "Diffusion of Ag along interfaces of Rh (fcc), in which the liner or cap changes"], "method": "Plane-wave PAW r²SCAN, at a cutoff of 510 eV, with no spin–orbit coupling, zero-point energy, tunnelling or entropy. The periodic cell has 187 sites and one defect, 10.7 Å from its images. Its size is fixed, as are the atoms at its second interface, 13.2 Å away through the Rh and 9.4 Å on the other side. The perfect crystal's cell has 108 sites, and meshes that are about as dense. A learned potential proposed the defect's forms and the hops between them, some of several atoms at once, from 4.5 Å into the Rh, where heights are negative, to 1.0 Å beyond the interface. The guest wasn't tried on the sites of the TiN or inside that, where it may lie lower. An optimiser of ours then relaxed on r²SCAN's forces the forms that might be lowest, and the forms and saddles of the lowest routes, aiming at 0.03 eV/Å, on 4 k-points and with a Gaussian smearing of 0.25 eV. Those runs had no spin. It passed by those of the host's hops that the potential, corrected by the case's DFT results, put about 0.3 eV or more under their route's top. Hops in which atoms pass from site to site in a ring round the cell were left out. Each relaxed hop was traced from end to end, in steps that move no atom by more than about 1 Å, so a short one may have no points but its ends and its top. No frequencies were calculated. Each energy is a single point on 25 k-points, with a search for lower electronic states, extrapolated from a smearing of 0.15 eV. There the program solves a few k-points and interpolates to the rest, and the search's trials take a coarser mesh. The other methods are such single points on r²SCAN's deciding structures, on 25 k-points, scaled to their own volume of Rh: PBEsol (480 eV, lengths × 0.9943) and RPBE (480 eV, lengths × 1.0142). Lengths, charges and moments are r²SCAN's. A route is a chain of hops that carries Ag on without end, at least partly along the named direction, and its migration barrier is its highest point over that defect's lowest form. A guest and its vacancy or extra atom travel together, within about half the cell's width, so routes on which they part are left out. Each activation energy counts from the lowest state in its own cell, so where the interface binds the mover it can have a higher one than the crystal and still carry more. An activation energy adds the cost of forming that defect from the lowest state of Ag in the same cell, with the host's atoms taken from or given to the perfect crystal.", "known_errors": "In random cases without a gap, a second search, twice as hard and on another potential, changed the easiest direction's value by 0.03 eV on average (2% of the mean value), and by over 0.1 eV in 4 of 32, and the other direction's by 0.02 eV on average (1% of the mean value), and by over 0.1 eV in 3 of 32. In tests, mostly of metals' grain boundaries, a new search in a cell of about twice the area changed the easiest direction's value by 0.15 eV on average (8% of the mean value), and by over 0.1 eV in 7 of 12, and the other direction's by 0.13 eV on average (6% of the mean value), and by over 0.1 eV in 3 of 11. One ordered boundary or interface at 0 K isn't a real one, which is more disordered and has many routes.", "lab_check": "This sort missed its lab check, of activation energies along wires' interfaces. Differences between liners or caps were off by 0.39 eV, or 128% of their measured size. Real liners and caps are often amorphous, and ours are crystals.", "clean_interface": {"method": "r²SCAN", "surface_cells_of_wire_and_partner": [16, 13], "angle_between_their_shortest_lattice_vectors_deg": 13.9, "wire_strain_percent": 0, "partner_principal_strains_percent": [-0.4, -0.4], "wire_thickness_A": 13.2, "partner_thickness_A": 9.4, "wire_atoms_in_a_full_layer": 16, "wire_atoms_added_at_the_interface": 0, "wires_outer_layers": [{"atoms": 16, "spacing_from_the_partners_first_layer_A": 2.15}], "pairs_across_the_interface": {"Rh-N": {"shortest_A": 3.32}, "Rh-Ti": {"shortest_A": 2.34, "within_3.62_A": {"pairs_per_nm2": 54.0, "mean_A": 2.91}}}, "work_of_separation_J_m2": 5.56, "work_of_parting_one_layer_within_the_wire_J_m2": 3.4, "found_by": "learned potentials' searches over translations and the number of the wire's atoms, with the lowest forms relaxed in r²SCAN. The orientation and termination were chosen, and the interface was kept sharp."}, "doubts": ["Some of these results are doubtful; see the notes after them."], "in_the_perfect_crystal": [{"defect": "Ag on a site", "searched": {"PET-MAD": {"starts": 5, "forms": 1}, "r²SCAN": {"forms": 1}}, "forms": [{"form": "A", "Ag": {"neighbours_A": {"Rh": [2.73, 2.73, 2.73, 2.73, 2.73, 2.73, 2.73, 2.73, 2.73, 2.73, 2.73, 2.73]}, "next_atom_beyond_those_A": 3.79, "Voronoi_volume_A3": 14.4, "from_the_nearest_Rh_site_A": 0.0, "Bader_charge_e": 0.06}, "over_the_lowest_form_eV": {"r²SCAN": 0.0}}], "lowest_form_over_the_lowest_state_of_Ag_here_eV": {"r²SCAN": 0.0, "PBEsol": 0.0, "RPBE": 0.0}}, {"defect": "Ag in place of Rh, with one Rh vacancy", "searched": {"PET-MAD": {"starts": 20, "forms": 5, "paths": 14}, "r²SCAN": {"forms": 4, "paths": 2, "further_tops_looked_at": 2}}, "forms": [{"form": "A", "Ag": {"neighbours_A": {"Rh": [2.68, 2.68, 2.68, 2.68, 2.72, 2.72, 2.77, 2.77, 2.77, 2.77, 2.83]}, "next_atom_beyond_those_A": 3.67, "Voronoi_volume_A3": 15.7, "from_the_nearest_Rh_site_A": 0.12, "Bader_charge_e": 0.06}, "emptiest_Rh_site_before_it_was_emptied": {"neighbours_A": {"Rh": [2.69, 2.69, 2.69, 2.69, 2.69, 2.69, 2.69, 2.69, 2.69, 2.69, 2.69, 2.69]}, "next_atom_beyond_those_A": 3.8, "Voronoi_volume_A3": 13.7}, "nearest_atom_to_that_site_now_A": 2.57, "Ag_to_that_A": 2.57, "over_the_lowest_form_eV": {"r²SCAN": 0.0}}, {"form": "B", "Ag": {"neighbours_A": {"Rh": [2.72, 2.72, 2.72, 2.73, 2.73, 2.73, 2.73, 2.73, 2.74, 2.74, 2.74, 2.74]}, "next_atom_beyond_those_A": 3.78, "Voronoi_volume_A3": 14.4, "from_the_nearest_Rh_site_A": 0.01, "Bader_charge_e": 0.06}, "emptiest_Rh_site_before_it_was_emptied": {"neighbours_A": {"Rh": [2.69, 2.69, 2.69, 2.69, 2.69, 2.69, 2.69, 2.69, 2.69, 2.69, 2.69, 2.69]}, "next_atom_beyond_those_A": 3.8, "Voronoi_volume_A3": 13.7}, "nearest_atom_to_that_site_now_A": 2.61, "Ag_to_that_A": 4.64, "over_the_lowest_form_eV": {"r²SCAN": 0.13}}], "lowest_form_over_the_lowest_state_of_Ag_here_eV": {"r²SCAN": 1.62, "PBEsol": 1.85, "RPBE": 1.5}, "main_hops": [{"hop": 1, "between_forms": ["A", "A"], "atoms_that_move_A": [["Ag", 2.45]], "Ag_at_the_top": {"neighbours_A": {"Rh": [2.51, 2.51, 2.51, 2.52, 2.96, 2.96, 2.96, 2.96]}, "next_atom_beyond_those_A": 3.52, "Voronoi_volume_A3": 17.8, "Bader_charge_e": 0.12}, "top_over_its_two_ends_eV": {"r²SCAN": [1.04, 1.04]}, "top_over_the_lowest_form_eV": {"r²SCAN": 1.04}}, {"hop": 2, "between_forms": ["A", "B"], "atoms_that_move_A": [["Rh", 2.57]], "Rh_at_the_top": {"neighbours_A": {"Rh": [2.45, 2.46, 2.46, 2.47, 2.88, 2.92, 2.92, 2.92]}, "next_atom_beyond_those_A": 3.43, "Voronoi_volume_A3": 17.2, "Bader_charge_e": 0.07}, "top_over_its_two_ends_eV": {"r²SCAN": [1.83, 1.7]}, "top_over_the_lowest_form_eV": {"r²SCAN": 1.83}}], "lowest_route_in_any_direction": {"hops_in_a_repeat": 7, "repeat_A": 2.69, "highest_hop": 2, "migration_barrier_eV": {"r²SCAN": 1.83, "PBEsol": 1.98, "RPBE": 1.7}}}, {"defect": "Ag as an interstitial, or on a site beside an interstitial Rh atom", "not_calculated": "The learned potential put this defect's forms, and any routes that it found, over 1 eV above another's."}], "at_the_interface": [{"defect": "Ag on a site", "searched": {"PET-MAD": {"starts": 28, "forms": 12}, "r²SCAN": {"forms": 6}}, "forms": [{"form": "A", "Ag": {"height_A": -3.26, "neighbours_A": {"Rh": [2.71, 2.73, 2.73, 2.73, 2.76, 2.76, 2.77, 2.77, 2.77, 2.77, 2.78, 2.8]}, "next_atom_beyond_those_A": 3.75, "Voronoi_volume_A3": 14.8, "from_the_nearest_Rh_site_A": 0.05, "Bader_charge_e": 0.05}, "over_the_lowest_form_eV": {"r²SCAN": 0.0}}, {"form": "B", "Ag": {"height_A": -3.32, "neighbours_A": {"Rh": [2.68, 2.7, 2.71, 2.73, 2.75, 2.75, 2.75, 2.75, 2.76, 2.77, 2.78, 2.82]}, "next_atom_beyond_those_A": 3.75, "Voronoi_volume_A3": 14.6, "from_the_nearest_Rh_site_A": 0.04, "Bader_charge_e": 0.05}, "over_the_lowest_form_eV": {"r²SCAN": 0.06}}], "lowest_form_over_the_lowest_state_of_Ag_here_eV": {"r²SCAN": 0.0, "PBEsol": 0.0, "RPBE": 0.0}}, {"defect": "Ag in place of Rh, with one Rh vacancy", "searched": {"PET-MAD": {"starts": 292, "forms": 286, "paths": 702}, "r²SCAN": {"forms": 37, "paths": 21, "further_tops_looked_at": 35}}, "forms": [{"form": "A", "Ag": {"height_A": -3.17, "neighbours_A": {"Rh": [2.69, 2.7, 2.7, 2.74, 2.74, 2.75, 2.75, 2.79, 2.8, 2.81, 2.85]}, "next_atom_beyond_those_A": 3.65, "Voronoi_volume_A3": 16.1, "from_the_nearest_Rh_site_A": 0.22, "Bader_charge_e": 0.06}, "emptiest_Rh_site_before_it_was_emptied": {"height_A": -1.18, "neighbours_A": {"Ti": [2.34], "Rh": [2.65, 2.65, 2.65, 2.66, 2.68, 2.69, 2.7, 2.71, 2.73]}, "next_atom_beyond_those_A": 3.4, "Voronoi_volume_A3": 14.0}, "nearest_atom_to_that_site_now_A": 2.14, "Ag_to_that_A": 2.43, "over_the_lowest_form_eV": {"r²SCAN": 0.0}}, {"form": "B", "Ag": {"height_A": -3.22, "neighbours_A": {"Rh": [2.67, 2.69, 2.69, 2.72, 2.73, 2.76, 2.76, 2.76, 2.79, 2.8, 2.82]}, "next_atom_beyond_those_A": 3.56, "Voronoi_volume_A3": 15.8, "from_the_nearest_Rh_site_A": 0.13, "Bader_charge_e": 0.06}, "emptiest_Rh_site_before_it_was_emptied": {"height_A": -1.18, "neighbours_A": {"Ti": [2.34], "Rh": [2.65, 2.65, 2.65, 2.66, 2.68, 2.69, 2.7, 2.71, 2.73]}, "next_atom_beyond_those_A": 3.4, "Voronoi_volume_A3": 14.0}, "nearest_atom_to_that_site_now_A": 2.14, "Ag_to_that_A": 2.61, "over_the_lowest_form_eV": {"r²SCAN": 0.02}}, {"form": "C", "Ag": {"height_A": -3.25, "neighbours_A": {"Rh": [2.71, 2.72, 2.74, 2.74, 2.75, 2.76, 2.76, 2.76, 2.77, 2.77, 2.78, 2.81]}, "next_atom_beyond_those_A": 3.7, "Voronoi_volume_A3": 14.8, "from_the_nearest_Rh_site_A": 0.08, "Bader_charge_e": 0.05}, "emptiest_Rh_site_before_it_was_emptied": {"height_A": -1.18, "neighbours_A": {"Ti": [2.34], "Rh": [2.65, 2.65, 2.65, 2.66, 2.68, 2.69, 2.7, 2.71, 2.73]}, "next_atom_beyond_those_A": 3.4, "Voronoi_volume_A3": 14.0}, "nearest_atom_to_that_site_now_A": 2.13, "Ag_to_that_A": 4.56, "over_the_lowest_form_eV": {"r²SCAN": 0.05}}, {"form": "D", "Ag": {"height_A": -3.32, "neighbours_A": {"Rh": [2.68, 2.69, 2.7, 2.72, 2.73, 2.75, 2.76, 2.77, 2.78, 2.78, 2.86]}, "next_atom_beyond_those_A": 3.68, "Voronoi_volume_A3": 15.8, "from_the_nearest_Rh_site_A": 0.1, "Bader_charge_e": 0.05}, "emptiest_Rh_site_before_it_was_emptied": {"height_A": -3.35, "neighbours_A": {"Rh": [2.65, 2.65, 2.66, 2.68, 2.68, 2.68, 2.69, 2.7, 2.71, 2.71, 2.76, 2.79]}, "next_atom_beyond_those_A": 3.76, "Voronoi_volume_A3": 13.9}, "nearest_atom_to_that_site_now_A": 2.57, "Ag_to_that_A": 2.59, "over_the_lowest_form_eV": {"r²SCAN": 0.19}}, {"form": "E", "Ag": {"height_A": -3.31, "neighbours_A": {"Rh": [2.66, 2.7, 2.73, 2.73, 2.74, 2.75, 2.76, 2.76, 2.78, 2.79, 2.87]}, "next_atom_beyond_those_A": 3.67, "Voronoi_volume_A3": 16.0, "from_the_nearest_Rh_site_A": 0.12, "Bader_charge_e": 0.06}, "emptiest_Rh_site_before_it_was_emptied": {"height_A": -3.34, "neighbours_A": {"Rh": [2.66, 2.67, 2.67, 2.68, 2.69, 2.69, 2.69, 2.7, 2.71, 2.72, 2.73, 2.74]}, "next_atom_beyond_those_A": 3.73, "Voronoi_volume_A3": 13.9}, "nearest_atom_to_that_site_now_A": 2.58, "Ag_to_that_A": 2.58, "over_the_lowest_form_eV": {"r²SCAN": 0.24}}, {"form": "F", "Ag": {"height_A": -3.23, "neighbours_A": {"Rh": [2.63, 2.68, 2.69, 2.72, 2.74, 2.75, 2.77, 2.79, 2.79, 2.81, 2.83]}, "next_atom_beyond_those_A": 3.66, "Voronoi_volume_A3": 15.8, "from_the_nearest_Rh_site_A": 0.16, "Bader_charge_e": 0.05}, "emptiest_Rh_site_before_it_was_emptied": {"height_A": -1.05, "neighbours_A": {"Ti": [2.47, 2.77], "Rh": [2.62, 2.68, 2.69, 2.72, 2.72, 2.74, 2.74, 2.76, 2.79]}, "next_atom_beyond_those_A": 3.15, "Voronoi_volume_A3": 14.2}, "nearest_atom_to_that_site_now_A": 2.38, "Ag_to_that_A": 2.6, "over_the_lowest_form_eV": {"r²SCAN": 0.65}}, {"form": "G", "Ag": {"height_A": -3.29, "neighbours_A": {"Rh": [2.7, 2.7, 2.72, 2.73, 2.74, 2.74, 2.75, 2.76, 2.76, 2.77, 2.77, 2.83]}, "next_atom_beyond_those_A": 3.74, "Voronoi_volume_A3": 14.7, "from_the_nearest_Rh_site_A": 0.11, "Bader_charge_e": 0.05}, "emptiest_Rh_site_before_it_was_emptied": {"height_A": -1.06, "neighbours_A": {"Ti": [2.47, 2.78], "Rh": [2.62, 2.66, 2.68, 2.71, 2.72, 2.73, 2.74, 2.77, 2.8]}, "next_atom_beyond_those_A": 3.13, "Voronoi_volume_A3": 14.2}, "nearest_atom_to_that_site_now_A": 2.38, "Ag_to_that_A": 4.76, "over_the_lowest_form_eV": {"r²SCAN": 0.71}}], "lowest_form_over_the_lowest_state_of_Ag_here_eV": {"r²SCAN": 1.32, "PBEsol": 1.38, "RPBE": 1.23}, "main_hops": [{"hop": 1, "between_forms": ["D", "E"], "atoms_that_move_A": [["Ag", 2.48]], "Ag_at_the_top": {"height_A": -3.26, "neighbours_A": {"Rh": [2.55, 2.55, 2.56, 2.56]}, "next_atom_beyond_those_A": 2.91, "Voronoi_volume_A3": 18.2, "Bader_charge_e": 0.11}, "top_over_its_two_ends_eV": {"r²SCAN": [0.94, 0.88]}, "top_over_the_lowest_form_eV": {"r²SCAN": 1.12}}, {"hop": 2, "between_forms": ["one that isn't listed", "one that isn't listed"], "atoms_that_move_A": [["Rh", 2.54]], "Rh_at_the_top": {"height_A": -0.9, "neighbours_A": {"Ti": [2.42, 2.64, 2.74], "Rh": [2.52, 2.61, 2.62]}, "next_atom_beyond_those_A": 3.03, "Voronoi_volume_A3": 17.3, "Bader_charge_e": -0.7}, "top_over_the_lowest_form_eV": {"r²SCAN": 1.76}}, {"hop": 3, "between_forms": ["one that isn't listed", "one that isn't listed"], "atoms_that_move_A": [["Rh", 2.78]], "Rh_at_the_top": {"height_A": -2.3, "neighbours_A": {"Rh": [2.51, 2.52, 2.53, 2.53, 2.73, 2.78, 3.07], "Ag": [2.83]}, "next_atom_beyond_those_A": 3.3, "Voronoi_volume_A3": 17.1, "Bader_charge_e": -0.04}, "top_over_the_lowest_form_eV": {"r²SCAN": 1.76}}, {"hop": 4, "between_forms": ["one that isn't listed", "one that isn't listed"], "atoms_that_move_A": [["Rh", 2.55]], "Rh_at_the_top": {"height_A": -0.9, "neighbours_A": {"Ti": [2.42, 2.63, 2.82], "Rh": [2.53, 2.63, 2.63, 3.07], "Ag": [2.96]}, "next_atom_beyond_those_A": 3.31, "Voronoi_volume_A3": 17.4, "Bader_charge_e": -0.7}, "top_over_the_lowest_form_eV": {"r²SCAN": 1.78}}, {"hop": 5, "between_forms": ["G", "F"], "atoms_that_move_A": [["Rh", 2.73]], "Rh_at_the_top": {"height_A": -0.85, "neighbours_A": {"Ti": [2.39, 2.47], "Rh": [2.49, 2.54, 2.65]}, "next_atom_beyond_those_A": 3.1, "Voronoi_volume_A3": 17.2, "Bader_charge_e": -0.69}, "top_over_its_two_ends_eV": {"r²SCAN": [1.11, 1.17]}, "top_over_the_lowest_form_eV": {"r²SCAN": 1.82}}], "lowest_route_along_[-101]": {"hops_in_a_repeat": 35, "repeat_A": {"[-101]": 5.37, "[1-21]": 9.31}, "highest_hop": 5, "migration_barrier_eV": {"r²SCAN": 1.82, "PBEsol": 2.0, "RPBE": 1.69}}, "lowest_route_along_[1-21]": {"hops_in_a_repeat": 35, "repeat_A": {"[-101]": 5.37, "[1-21]": 9.31}, "highest_hop": 5, "migration_barrier_eV": {"r²SCAN": 1.82, "PBEsol": 2.0, "RPBE": 1.69}}}, {"defect": "Ag as an interstitial, or on a site beside an interstitial Rh atom", "not_calculated": "The learned potential put this defect's forms, and any routes that it found, over 1 eV above another's."}], "result": {"in the perfect crystal": {"carried_in_r²SCAN_by": "Ag in place of Rh, with one Rh vacancy", "activation_energy_eV": {"r²SCAN": 3.45, "PBEsol": 3.82, "RPBE": 3.2}}, "along [-101]": {"carried_in_r²SCAN_by": "Ag in place of Rh, with one Rh vacancy", "activation_energy_eV": {"r²SCAN": 3.14, "PBEsol": 3.39, "RPBE": 2.91}}, "along [1-21]": {"carried_in_r²SCAN_by": "Ag in place of Rh, with one Rh vacancy", "activation_energy_eV": {"r²SCAN": 3.14, "PBEsol": 3.39, "RPBE": 2.91}}, "segregation_energy_eV_negative_if_bound": {"r²SCAN": -0.35, "PBEsol": -0.3, "RPBE": -0.33}, "easiest_top_over_the_lowest_state_in_the_perfect_crystal_eV": {"r²SCAN": 2.78, "PBEsol": 3.09, "RPBE": 2.59}, "easiest_direction_less_the_perfect_crystal_eV": {"r²SCAN": -0.32, "PBEsol": -0.43, "RPBE": -0.29}, "agreement": "The methods agree on the sign. In r²SCAN, PBEsol and RPBE the activation energy is lower along the interface. They span 0.14 eV, or 33% of the largest.", "with_the_segregation_energy_counted": {"about": "That difference plus the segregation energy is the change in the activation energy of the flux of Ag, while it's dilute and in equilibrium with the perfect crystal. A strongly bound one soon fills its sites, and then gains less.", "easiest_direction_less_the_perfect_crystal_eV": {"r²SCAN": -0.67, "PBEsol": -0.74, "RPBE": -0.61}, "agreement": "The methods agree on the sign. In r²SCAN, PBEsol and RPBE that flux has a lower activation energy along the interface. They span 0.13 eV, or 18% of the largest."}, "log10_rates": {"about": "The common logarithm of (kT/h) exp(−E/kT), per second, with that activation energy as E. The prefactor is assumed, and entropies and correlation are left out, so it may be off by a few powers of ten.", "at_100_C": {"easiest direction": {"r²SCAN": -29.5, "PBEsol": -32.9, "RPBE": -26.4, "spread": 6.5}, "perfect crystal": {"r²SCAN": -33.7, "PBEsol": -38.7, "RPBE": -30.3, "spread": 8.4}}, "at_400_C": {"easiest direction": {"r²SCAN": -10.4, "PBEsol": -12.2, "RPBE": -8.6, "spread": 3.6}, "perfect crystal": {"r²SCAN": -12.7, "PBEsol": -15.5, "RPBE": -10.8, "spread": 4.7}}}}, "structures": {"of": "Ag in place of Rh, with one Rh vacancy, at the interface, relaxed in r²SCAN", "cell_A": [[10.7495, 0.0, 0.0], [-5.3747, 9.3093, 0.0], [5.3747, -3.1031, 22.6404]], "interface_at_z_A": 11.32, "symbols": "N N N N N N N N N N N N N Ti Ti Ti Ti Ti Ti Ti Ti Ti Ti Ti Ti Ti Rh Rh Rh Rh Rh Rh Rh Rh Rh Rh Rh Rh Rh Rh Rh Rh Ti Ti Ti Ti Ti Ti Ti Ti Ti Ti Ti Ti Ti N N N N N N N N N N N N N Ti Ti Ti Ti Ti Ti Ti Ti Ti Ti Ti Ti Ti N N N N N N N N N N N N N Ti Ti Ti Ti Ti Ti Ti Ti Ti Ti Ti Ti Ti Rh Rh Rh Rh Rh Rh Rh Rh Rh Rh Rh Rh Rh Rh Rh Rh Rh Rh Rh Rh Rh Rh Rh Rh Rh Rh Rh Rh Rh Rh Rh Rh Rh Rh Rh Rh Rh Rh Rh Rh Rh Rh Rh Rh Rh Rh Rh Rh Rh Rh Rh Rh Rh Rh Rh Rh Rh Rh Rh Rh Rh Rh Rh Rh Rh Rh Rh Rh Rh Rh Rh Rh Rh Rh Rh Rh Rh Rh Ag", "lowest_form_A": [[9.93, 3.37, 18.46], [12.0, 1.18, 18.49], [2.04, 4.05, 18.47], [14.06, -0.97, 18.46], [4.16, 1.89, 18.52], [4.92, 4.77, 18.52], [-0.01, 6.21, 18.44], [6.21, -0.24, 18.47], [7.03, 2.67, 18.52], [7.85, 5.52, 18.47], [8.24, -2.38, 18.46], [9.1, 0.5, 18.49], [11.13, -1.67, 18.49], [8.7, 2.19, 19.66], [10.74, 0.0, 19.64], [11.54, 2.84, 19.67], [12.8, -2.11, 19.67], [2.91, 0.68, 19.66], [3.64, 3.53, 19.66], [9.51, 5.06, 19.66], [4.99, -1.45, 19.66], [5.87, 1.4, 19.66], [6.59, 4.39, 19.66], [1.61, 5.72, 19.66], [7.88, -0.72, 19.67], [4.5, 6.45, 19.66], [-0.01, 6.21, 21.76], [3.95, -0.75, 21.79], [2.63, 1.65, 21.8], [1.39, 3.95, 21.79], [2.73, 6.26, 21.79], [6.63, -0.76, 21.79], [5.28, 1.58, 21.92], [4.09, 3.95, 21.92], [5.47, 6.21, 21.8], [9.43, -0.79, 21.76], [8.0, 1.46, 21.8], [6.73, 3.8, 21.92], [8.09, 6.13, 21.79], [12.08, -0.73, 21.76], [10.71, 1.54, 21.76], [9.42, 3.81, 21.79], [7.4, 7.13, 12.4], [9.48, 4.91, 12.4], [4.86, -1.43, 12.39], [0.85, 2.84, 12.42], [1.67, 5.76, 12.2], [7.79, -0.69, 12.38], [2.85, 0.72, 12.4], [3.74, 3.6, 12.41], [4.54, 6.47, 12.38], [10.73, -0.01, 12.42], [5.74, 1.45, 12.41], [6.6, 4.26, 12.41], [8.66, 2.1, 12.38], [-1.69, 6.63, 13.54], [0.42, 4.53, 13.51], [1.2, 7.38, 13.5], [2.49, 2.38, 13.6], [3.27, 5.27, 13.53], [9.46, -1.18, 13.55], [4.51, 0.23, 13.58], [5.36, 3.1, 13.62], [6.16, 5.94, 13.59], [12.38, -0.5, 13.57], [7.41, 0.96, 13.59], [8.24, 3.78, 13.6], [10.34, 1.66, 13.58], [7.83, 5.48, 14.78], [9.91, 3.33, 14.78], [-0.01, 6.19, 14.72], [11.99, 1.18, 14.8], [2.05, 4.07, 14.75], [2.86, 6.92, 14.74], [3.28, -0.97, 14.78], [4.13, 1.9, 14.79], [4.93, 4.77, 14.78], [11.13, -1.68, 14.79], [6.18, -0.24, 14.76], [7.01, 2.62, 14.79], [9.07, 0.48, 14.79], [9.5, 5.01, 16.01], [11.58, 2.86, 16.02], [1.64, 5.73, 16.0], [2.89, 0.7, 16.04], [3.7, 3.58, 16.04], [4.51, 6.44, 16.02], [4.95, -1.44, 16.01], [5.78, 1.42, 16.04], [6.59, 4.3, 16.04], [12.79, -2.16, 16.02], [7.84, -0.72, 16.02], [8.68, 2.15, 16.04], [10.73, -0.0, 16.03], [8.26, 3.83, 17.28], [10.34, 1.68, 17.27], [0.41, 4.54, 17.27], [12.39, -0.49, 17.27], [2.47, 2.38, 17.28], [3.29, 5.25, 17.28], [9.09, 6.68, 17.27], [4.54, 0.23, 17.29], [5.36, 3.11, 17.31], [6.18, 5.97, 17.28], [6.6, -1.9, 17.26], [7.44, 0.97, 17.28], [9.49, -1.19, 17.26], [-4.02, 8.59, 1.43], [-0.01, 1.56, 1.43], [-1.38, 3.89, 1.45], [-2.68, 6.27, 1.45], [-1.32, 8.59, 1.45], [2.68, 1.58, 1.41], [1.31, 3.88, 1.44], [0.01, 6.23, 1.48], [1.39, 8.53, 1.44], [5.4, 1.57, 1.41], [4.03, 3.88, 1.41], [2.72, 6.19, 1.45], [4.06, 8.54, 1.43], [8.08, 1.55, 1.41], [6.72, 3.91, 1.41], [5.4, 6.24, 1.42], [-2.66, 7.8, 3.63], [1.36, 0.81, 3.62], [0.0, 3.13, 3.63], [-1.34, 5.46, 3.63], [0.03, 7.8, 3.63], [4.06, 0.82, 3.62], [2.7, 3.13, 3.62], [1.37, 5.45, 3.63], [2.72, 7.78, 3.62], [6.74, 0.8, 3.61], [5.39, 3.13, 3.61], [4.06, 5.45, 3.62], [5.4, 7.79, 3.63], [9.42, 0.8, 3.62], [8.07, 3.13, 3.62], [6.74, 5.46, 3.62], [-1.31, 7.03, 5.8], [2.72, 0.04, 5.82], [1.37, 2.36, 5.81], [0.02, 4.7, 5.8], [1.38, 7.01, 5.8], [5.42, 0.04, 5.8], [4.05, 2.37, 5.82], [2.72, 4.68, 5.8], [4.06, 7.01, 5.81], [8.11, 0.05, 5.8], [6.75, 2.37, 5.81], [5.39, 4.69, 5.81], [6.74, 7.03, 5.82], [10.79, 0.05, 5.81], [9.44, 2.38, 5.82], [8.08, 4.71, 5.81], [0.02, 6.31, 7.96], [4.11, -0.71, 8.0], [2.76, 1.57, 8.02], [2.75, 6.27, 7.98], [6.8, -0.72, 7.99], [5.43, 1.6, 8.0], [4.1, 3.9, 8.01], [5.4, 6.23, 8.02], [9.46, -0.74, 8.01], [8.1, 1.62, 8.01], [6.73, 3.94, 8.0], [8.09, 6.28, 7.99], [12.14, -0.71, 8.02], [10.75, 1.58, 8.02], [9.37, 3.96, 8.01], [0.19, 7.76, 10.17], [4.16, 0.79, 10.29], [2.68, 3.1, 10.34], [3.99, 5.41, 10.24], [2.8, 7.71, 10.22], [6.84, 0.82, 10.27], [5.41, 3.14, 10.31], [6.76, 5.54, 10.28], [5.45, 7.81, 10.3], [9.45, 0.78, 10.31], [8.07, 3.24, 10.28], [-1.25, 5.57, 10.17], [-2.58, 7.88, 10.27], [1.35, 0.85, 10.3], [-0.08, 3.15, 10.33], [1.36, 3.97, 8.15]], "top_of_the_easiest_route_A": [[9.93, 3.37, 18.46], [12.0, 1.18, 18.49], [2.04, 4.05, 18.47], [14.06, -0.97, 18.46], [4.16, 1.89, 18.52], [4.92, 4.77, 18.52], [-0.01, 6.21, 18.44], [6.21, -0.24, 18.47], [7.03, 2.67, 18.52], [7.85, 5.52, 18.47], [8.24, -2.38, 18.46], [9.1, 0.5, 18.49], [11.13, -1.67, 18.49], [8.7, 2.19, 19.66], [10.74, 0.0, 19.64], [11.54, 2.84, 19.67], [12.8, -2.11, 19.67], [2.91, 0.68, 19.66], [3.64, 3.53, 19.66], [9.51, 5.06, 19.66], [4.99, -1.45, 19.66], [5.87, 1.4, 19.66], [6.59, 4.39, 19.66], [1.61, 5.72, 19.66], [7.88, -0.72, 19.67], [4.5, 6.45, 19.66], [-0.01, 6.21, 21.76], [3.95, -0.75, 21.79], [2.63, 1.65, 21.8], [1.39, 3.95, 21.79], [2.73, 6.26, 21.79], [6.63, -0.76, 21.79], [5.28, 1.58, 21.92], [4.09, 3.95, 21.92], [5.47, 6.21, 21.8], [9.43, -0.79, 21.76], [8.0, 1.46, 21.8], [6.73, 3.8, 21.92], [8.09, 6.13, 21.79], [12.08, -0.73, 21.76], [10.71, 1.54, 21.76], [9.42, 3.81, 21.79], [7.44, 7.12, 12.38], [9.55, 4.93, 12.4], [4.91, -1.45, 12.4], [0.91, 2.86, 12.36], [1.74, 5.79, 12.43], [7.84, -0.67, 12.4], [2.88, 0.7, 12.35], [3.75, 3.63, 12.37], [4.58, 6.48, 12.39], [10.76, 0.0, 12.41], [5.76, 1.49, 12.34], [6.63, 4.27, 12.42], [8.7, 2.12, 12.4], [-1.66, 6.64, 13.55], [0.46, 4.54, 13.56], [1.23, 7.43, 13.56], [2.51, 2.38, 13.59], [3.33, 5.28, 13.61], [9.49, -1.17, 13.57], [4.54, 0.25, 13.51], [5.36, 3.12, 13.6], [6.19, 5.96, 13.6], [12.39, -0.5, 13.56], [7.42, 0.99, 13.58], [8.28, 3.81, 13.59], [10.37, 1.69, 13.56], [7.86, 5.49, 14.77], [9.94, 3.34, 14.78], [0.0, 6.21, 14.76], [12.0, 1.19, 14.78], [2.08, 4.06, 14.78], [2.89, 6.95, 14.79], [3.3, -0.96, 14.76], [4.14, 1.91, 14.76], [4.96, 4.78, 14.79], [11.15, -1.68, 14.79], [6.19, -0.21, 14.76], [7.03, 2.64, 14.78], [9.1, 0.5, 14.79], [9.51, 5.01, 16.02], [11.59, 2.86, 16.02], [1.65, 5.74, 16.02], [2.9, 0.71, 16.02], [3.72, 3.58, 16.04], [4.54, 6.45, 16.04], [4.96, -1.43, 16.01], [5.79, 1.44, 16.04], [6.61, 4.3, 16.04], [12.81, -2.15, 16.02], [7.85, -0.69, 16.02], [8.68, 2.16, 16.03], [10.75, 0.01, 16.03], [8.26, 3.84, 17.28], [10.34, 1.68, 17.27], [0.42, 4.54, 17.27], [12.4, -0.49, 17.26], [2.48, 2.38, 17.28], [3.29, 5.25, 17.29], [9.09, 6.68, 17.27], [4.55, 0.24, 17.28], [5.37, 3.1, 17.31], [6.18, 5.98, 17.28], [6.6, -1.9, 17.27], [7.45, 0.97, 17.28], [9.5, -1.18, 17.27], [-4.05, 8.56, 1.43], [-0.04, 1.54, 1.42], [-1.41, 3.87, 1.45], [-2.7, 6.25, 1.44], [-1.34, 8.58, 1.44], [2.65, 1.56, 1.41], [1.28, 3.86, 1.44], [-0.02, 6.21, 1.48], [1.37, 8.51, 1.44], [5.37, 1.55, 1.41], [4.0, 3.86, 1.41], [2.69, 6.18, 1.45], [4.03, 8.52, 1.42], [8.05, 1.54, 1.41], [6.69, 3.9, 1.41], [5.37, 6.22, 1.42], [-2.71, 7.78, 3.62], [1.31, 0.78, 3.6], [-0.04, 3.1, 3.63], [-1.38, 5.44, 3.63], [-0.01, 7.77, 3.63], [4.01, 0.79, 3.61], [2.66, 3.1, 3.61], [1.32, 5.42, 3.63], [2.68, 7.75, 3.62], [6.69, 0.78, 3.61], [5.34, 3.1, 3.61], [4.02, 5.42, 3.62], [5.36, 7.76, 3.62], [9.37, 0.78, 3.62], [8.02, 3.1, 3.62], [6.69, 5.43, 3.61], [-1.37, 6.99, 5.79], [2.66, -0.01, 5.79], [1.3, 2.31, 5.78], [-0.04, 4.66, 5.79], [1.33, 6.97, 5.81], [5.35, 0.02, 5.81], [3.99, 2.32, 5.82], [2.66, 4.64, 5.79], [4.0, 6.97, 5.81], [8.04, 0.01, 5.81], [6.68, 2.33, 5.82], [5.34, 4.65, 5.8], [6.68, 6.99, 5.8], [10.71, -0.0, 5.81], [9.37, 2.34, 5.82], [8.03, 4.67, 5.79], [-0.05, 6.23, 7.95], [4.03, -0.77, 7.98], [2.66, 1.47, 7.98], [2.67, 6.18, 8.01], [6.7, -0.76, 7.98], [5.3, 1.55, 8.09], [4.06, 3.84, 8.01], [5.32, 6.19, 8.01], [9.36, -0.81, 8.02], [8.0, 1.58, 8.02], [6.69, 3.9, 7.98], [8.01, 6.24, 7.96], [12.06, -0.77, 8.01], [10.64, 1.51, 8.01], [9.31, 3.91, 7.99], [1.2, 5.37, 10.25], [0.04, 7.76, 10.14], [3.28, 2.12, 10.47], [3.9, 5.32, 10.29], [2.68, 7.66, 10.27], [6.7, 0.76, 10.26], [5.5, 3.23, 10.26], [6.68, 5.57, 10.28], [5.34, 7.78, 10.31], [9.3, 0.75, 10.33], [8.02, 3.2, 10.29], [-1.42, 5.59, 10.15], [-2.64, 8.04, 10.29], [1.13, 0.79, 10.21], [-0.18, 3.1, 10.31], [1.34, 3.8, 8.12]]}, "notes_on_the_results": {"doubts": ["For Ag in place of Rh, with one Rh vacancy, at the interface: the host can rebuild around it into a structure that is 0.66 eV lower in r²SCAN, at the relaxations' settings. That was set aside, so its forms here are only metastable, and a route through rebuilt ones might have a lower top."]}, "run_times": ["search for forms and paths on the learned potential PET-MAD, 20 runs (107 to 187 atoms): 2 to 3,714 s each on 8 vCPUs (AMD EPYC, Intel Xeon).", "search for forms and paths on the learned potential PET-MAD, 2 runs (186 to 188 atoms): 4,362 to 9,870 s each on 16 vCPUs (Intel Xeon).", "force constants on the learned potential PET-MAD, from which DFT's optimiser starts, 22 runs (186 to 187 atoms): 61 to 437 s each on 8 vCPUs (AMD EPYC, Intel Xeon).", "r²SCAN relaxations of forms, paths and saddles in the DFT code, 26 runs (186 to 187 atoms): 15 to 149 s each on one H100.", "r²SCAN single point, with a search for lower electronic states, in the DFT code, 20 runs (107 to 187 atoms): 38 to 109 s each on one H100.", "PBEsol stresses of the perfect crystal, for its lattice, in the DFT code (1 atoms): 6 s on 16 vCPUs (AMD EPYC).", "PBEsol single point, with a search for lower electronic states, in the DFT code, 9 runs (107 to 187 atoms): 22 to 57 s each on one H100.", "RPBE stresses of the perfect crystal, for its lattice, in the DFT code (1 atoms): 5 s on 16 vCPUs (AMD EPYC).", "RPBE single point, with a search for lower electronic states, in the DFT code, 10 runs (107 to 187 atoms): 23 to 75 s each on one H100.", "r²SCAN single point, with a search for lower electronic states, in the DFT code (187 atoms): 116 s on one H200.", "PBEsol single point, with a search for lower electronic states, in the DFT code, 2 runs (108 to 187 atoms): 21 to 75 s each on one H200.", "r²SCAN relaxations of forms, paths and saddles in the DFT code, 6 runs (107 to 108 atoms): 272 to 571 s each on 8 vCPUs (AMD EPYC 9755).", "RPBE single point, with a search for lower electronic states, in the DFT code (108 atoms): 22 s on one H200."]}